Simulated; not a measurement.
{"series": "Selective deposition: GaMe₃ [trimethylgallium] on a layer of each inhibitor on amorphous HfO₂ with 6.7 OH per nm²", "what_changes": "the inhibitor", "about": "These values are gathered from the members' own records, and the series may have further members that aren't given here. A pair of members is compared in the methods that have both. The methods disagree on it if two put it in opposite orders, each by more than any stated margin, and it's otherwise too close to tell if one is within that margin. Signs are counted likewise. A percentage is null where the mean size is within the margin. Agreement between methods doesn't show that they're right.", "quantities": [{"quantity": "the whole precursor's adsorption energy on the full layer, in eV", "methods_and_checks": ["Plane-wave PAW DFT on slabs in the DFT code. Learned potentials proposed the structures, r²SCAN+rVV10 converged them, and any other method is a single point on those. Energies have no zero-point terms. Each member has the fastest of its searched reactions, by transition-state theory at 250 °C and 10 Pa, so the sort can change along the series. A product can fall back until its by-product leaves, or until a further step uses it up, which is assumed to take a second. An H atom that splits off an arriving molecule on a metal is assumed not to return. The layer is one packing in a small periodic cell, on an ideal slab, and a missing molecule repeats in every cell. A real layer has a range of gaps, and boundaries and dirt, and can spread aside to make room. A co-reactant can also change it, as by hydrolysing a silane's remaining ligands. So these numbers don't say whether a real film grows. No barrier in a layer has been checked against a measurement. Forty cases on layers were searched again, from another seed and with twice the effort. In r²SCAN+rVV10, 76 bound states moved by 0.06 eV on average (5% of the binding), and three were lower by 0.2 to 0.9 eV. 126 reactions' tops moved by 0.15 eV (13% of their mean distance from the gas's level): 12 were lower by 0.2 to 1.3 eV, and 14 higher by 0.2 to 1.0. So the fastest rate at 250 °C moved over a hundredfold on 17 of 75 faces. Both searches share their potentials and their rules for sites, and can miss the same path. These are calculated steps on ideal slabs, and no forecast of whether or where a film grows, even where the methods agree. A rule that we built on such steps called 22 of 50 published cases of selective deposition rightly (44%), where always saying “no selectivity” gets 25."], "members": [{"member": "BuSH [butanethiol]", "r²SCAN+rVV10": -0.97, "rev-vdW-DF2": -0.83, "optB88-vdW": -1.03, "HSE06-D3(BJ)": -1.04, "ωB97M-V": -0.97}, {"member": "SiMe₃(NMe₂) [(dimethylamino)trimethylsilane]", "r²SCAN+rVV10": -0.8, "rev-vdW-DF2": -0.41, "optB88-vdW": -0.7, "HSE06-D3(BJ)": -0.86, "ωB97M-V": -0.91}, {"member": "aniline", "r²SCAN+rVV10": -0.57, "rev-vdW-DF2": -0.45, "optB88-vdW": -0.64, "HSE06-D3(BJ)": -0.58, "ωB97M-V": -0.63}], "agreement": {"margin": 0.1, "all methods": {"on_each_member's_sign": {"agree": 3, "disagree": 0}, "on_each_pair's_order": {"agree": 1, "disagree": 0, "too_close_to_tell": 2}}, "rev-vdW-DF2 against r²SCAN+rVV10": {"on_each_member's_sign": {"agree": 3, "disagree": 0}, "on_each_pair's_order": {"agree": 2, "disagree": 0, "too_close_to_tell": 1}, "mean_difference": 0.217, "mean_absolute_difference_as_percent_of_the_mean_size": 27.8, "mean_absolute_difference_in_changes_between_members_as_percent_of_their_mean_size": 67.5}, "optB88-vdW against r²SCAN+rVV10": {"on_each_member's_sign": {"agree": 3, "disagree": 0}, "on_each_pair's_order": {"agree": 2, "disagree": 0, "too_close_to_tell": 1}, "mean_difference": -0.01, "mean_absolute_difference_as_percent_of_the_mean_size": 9.8, "mean_absolute_difference_in_changes_between_members_as_percent_of_their_mean_size": 42.5}, "HSE06-D3(BJ) against r²SCAN+rVV10": {"on_each_member's_sign": {"agree": 3, "disagree": 0}, "on_each_pair's_order": {"agree": 3, "disagree": 0}, "mean_difference": -0.0467, "mean_absolute_difference_as_percent_of_the_mean_size": 6.0, "mean_absolute_difference_in_changes_between_members_as_percent_of_their_mean_size": 15.0}, "ωB97M-V against r²SCAN+rVV10": {"on_each_member's_sign": {"agree": 3, "disagree": 0}, "on_each_pair's_order": {"agree": 2, "disagree": 0, "too_close_to_tell": 1}, "mean_difference": -0.0567, "mean_absolute_difference_as_percent_of_the_mean_size": 7.3, "mean_absolute_difference_in_changes_between_members_as_percent_of_their_mean_size": 27.5}}}, {"quantity": "the energy of the fastest reaction's top on the full layer, from the reactants, in eV", "methods_and_checks": ["Plane-wave PAW DFT on slabs in the DFT code. Learned potentials proposed the structures, r²SCAN+rVV10 converged them, and any other method is a single point on those. Energies have no zero-point terms. Each member has the fastest of its searched reactions, by transition-state theory at 250 °C and 10 Pa, so the sort can change along the series. A product can fall back until its by-product leaves, or until a further step uses it up, which is assumed to take a second. An H atom that splits off an arriving molecule on a metal is assumed not to return. The layer is one packing in a small periodic cell, on an ideal slab, and a missing molecule repeats in every cell. A real layer has a range of gaps, and boundaries and dirt, and can spread aside to make room. A co-reactant can also change it, as by hydrolysing a silane's remaining ligands. So these numbers don't say whether a real film grows. No barrier in a layer has been checked against a measurement. Forty cases on layers were searched again, from another seed and with twice the effort. In r²SCAN+rVV10, 76 bound states moved by 0.06 eV on average (5% of the binding), and three were lower by 0.2 to 0.9 eV. 126 reactions' tops moved by 0.15 eV (13% of their mean distance from the gas's level): 12 were lower by 0.2 to 1.3 eV, and 14 higher by 0.2 to 1.0. So the fastest rate at 250 °C moved over a hundredfold on 17 of 75 faces. Both searches share their potentials and their rules for sites, and can miss the same path. These are calculated steps on ideal slabs, and no forecast of whether or where a film grows, even where the methods agree. A rule that we built on such steps called 22 of 50 published cases of selective deposition rightly (44%), where always saying “no selectivity” gets 25."], "members": [{"member": "BuSH [butanethiol]", "note": "O–H* + GaMe₃ → O–GaMe₂* + CH₄. Somewhere on its path other bonds changed too, or an inhibitor was pushed up.", "r²SCAN+rVV10": 0.1, "rev-vdW-DF2": 0.35, "optB88-vdW": 0.22, "HSE06-D3(BJ)": 0.19, "ωB97M-V": 0.27}, {"member": "SiMe₃(NMe₂) [(dimethylamino)trimethylsilane]", "note": "O–H* + GaMe₃ → O–GaMe₂* + CH₄.", "r²SCAN+rVV10": -0.2, "rev-vdW-DF2": 0.11, "optB88-vdW": -0.15, "HSE06-D3(BJ)": -0.19, "ωB97M-V": -0.11}, {"member": "aniline", "note": "O–H* + GaMe₃ → O–GaMe₂* + CH₄.", "r²SCAN+rVV10": 0.71, "rev-vdW-DF2": 1.02, "optB88-vdW": 0.79, "HSE06-D3(BJ)": 0.83, "ωB97M-V": 0.7}], "agreement": {"margin": 0.1, "all methods": {"on_each_member's_sign": {"agree": 1, "disagree": 1, "too_close_to_tell": 1}, "on_each_pair's_order": {"agree": 3, "disagree": 0}}, "rev-vdW-DF2 against r²SCAN+rVV10": {"on_each_member's_sign": {"agree": 1, "disagree": 1, "too_close_to_tell": 1}, "on_each_pair's_order": {"agree": 3, "disagree": 0}, "mean_difference": 0.29, "mean_absolute_difference_as_percent_of_the_mean_size": 86.1, "mean_absolute_difference_in_changes_between_members_as_percent_of_their_mean_size": 6.6}, "optB88-vdW against r²SCAN+rVV10": {"on_each_member's_sign": {"agree": 2, "disagree": 0, "too_close_to_tell": 1}, "on_each_pair's_order": {"agree": 3, "disagree": 0}, "mean_difference": 0.0833, "mean_absolute_difference_as_percent_of_the_mean_size": 24.8, "mean_absolute_difference_in_changes_between_members_as_percent_of_their_mean_size": 7.7}, "HSE06-D3(BJ) against r²SCAN+rVV10": {"on_each_member's_sign": {"agree": 2, "disagree": 0, "too_close_to_tell": 1}, "on_each_pair's_order": {"agree": 3, "disagree": 0}, "mean_difference": 0.0733, "mean_absolute_difference_as_percent_of_the_mean_size": 21.8, "mean_absolute_difference_in_changes_between_members_as_percent_of_their_mean_size": 12.1}, "ωB97M-V against r²SCAN+rVV10": {"on_each_member's_sign": {"agree": 2, "disagree": 0, "too_close_to_tell": 1}, "on_each_pair's_order": {"agree": 3, "disagree": 0}, "mean_difference": 0.0833, "mean_absolute_difference_as_percent_of_the_mean_size": 26.7, "mean_absolute_difference_in_changes_between_members_as_percent_of_their_mean_size": 19.8}}}, {"quantity": "the whole precursor's adsorption energy on the layer with one molecule missing, in eV", "methods_and_checks": ["Plane-wave PAW DFT on slabs in the DFT code. Learned potentials proposed the structures, r²SCAN+rVV10 converged them, and any other method is a single point on those. Energies have no zero-point terms. Each member has the fastest of its searched reactions, by transition-state theory at 250 °C and 10 Pa, so the sort can change along the series. A product can fall back until its by-product leaves, or until a further step uses it up, which is assumed to take a second. An H atom that splits off an arriving molecule on a metal is assumed not to return. The layer is one packing in a small periodic cell, on an ideal slab, and a missing molecule repeats in every cell. A real layer has a range of gaps, and boundaries and dirt, and can spread aside to make room. A co-reactant can also change it, as by hydrolysing a silane's remaining ligands. So these numbers don't say whether a real film grows. No barrier in a layer has been checked against a measurement. Forty cases on layers were searched again, from another seed and with twice the effort. In r²SCAN+rVV10, 76 bound states moved by 0.06 eV on average (5% of the binding), and three were lower by 0.2 to 0.9 eV. 126 reactions' tops moved by 0.15 eV (13% of their mean distance from the gas's level): 12 were lower by 0.2 to 1.3 eV, and 14 higher by 0.2 to 1.0. So the fastest rate at 250 °C moved over a hundredfold on 17 of 75 faces. Both searches share their potentials and their rules for sites, and can miss the same path. These are calculated steps on ideal slabs, and no forecast of whether or where a film grows, even where the methods agree. A rule that we built on such steps called 22 of 50 published cases of selective deposition rightly (44%), where always saying “no selectivity” gets 25."], "members": [{"member": "BuSH [butanethiol]", "r²SCAN+rVV10": -0.99, "rev-vdW-DF2": -0.82, "optB88-vdW": -1.02, "HSE06-D3(BJ)": -1.06, "ωB97M-V": -1.04}, {"member": "SiMe₃(NMe₂) [(dimethylamino)trimethylsilane]", "r²SCAN+rVV10": -1.1, "rev-vdW-DF2": -0.83, "optB88-vdW": -1.12, "HSE06-D3(BJ)": -1.16, "ωB97M-V": -1.13}, {"member": "aniline", "r²SCAN+rVV10": -0.7, "rev-vdW-DF2": -0.56, "optB88-vdW": -0.8, "HSE06-D3(BJ)": -0.76, "ωB97M-V": -0.77}], "agreement": {"margin": 0.1, "all methods": {"on_each_member's_sign": {"agree": 3, "disagree": 0}, "on_each_pair's_order": {"agree": 2, "disagree": 0, "too_close_to_tell": 1}}, "rev-vdW-DF2 against r²SCAN+rVV10": {"on_each_member's_sign": {"agree": 3, "disagree": 0}, "on_each_pair's_order": {"agree": 2, "disagree": 0, "too_close_to_tell": 1}, "mean_difference": 0.193, "mean_absolute_difference_as_percent_of_the_mean_size": 20.8, "mean_absolute_difference_in_changes_between_members_as_percent_of_their_mean_size": 32.5}, "optB88-vdW against r²SCAN+rVV10": {"on_each_member's_sign": {"agree": 3, "disagree": 0}, "on_each_pair's_order": {"agree": 2, "disagree": 0, "too_close_to_tell": 1}, "mean_difference": -0.05, "mean_absolute_difference_as_percent_of_the_mean_size": 5.4, "mean_absolute_difference_in_changes_between_members_as_percent_of_their_mean_size": 20.0}, "HSE06-D3(BJ) against r²SCAN+rVV10": {"on_each_member's_sign": {"agree": 3, "disagree": 0}, "on_each_pair's_order": {"agree": 2, "disagree": 0, "too_close_to_tell": 1}, "mean_difference": -0.0633, "mean_absolute_difference_as_percent_of_the_mean_size": 6.8, "mean_absolute_difference_in_changes_between_members_as_percent_of_their_mean_size": 2.5}, "ωB97M-V against r²SCAN+rVV10": {"on_each_member's_sign": {"agree": 3, "disagree": 0}, "on_each_pair's_order": {"agree": 2, "disagree": 0, "too_close_to_tell": 1}, "mean_difference": -0.05, "mean_absolute_difference_as_percent_of_the_mean_size": 5.4, "mean_absolute_difference_in_changes_between_members_as_percent_of_their_mean_size": 10.0}}}, {"quantity": "the energy of the fastest reaction's top on the layer with one molecule missing, from the reactants, in eV", "methods_and_checks": ["Plane-wave PAW DFT on slabs in the DFT code. Learned potentials proposed the structures, r²SCAN+rVV10 converged them, and any other method is a single point on those. Energies have no zero-point terms. Each member has the fastest of its searched reactions, by transition-state theory at 250 °C and 10 Pa, so the sort can change along the series. A product can fall back until its by-product leaves, or until a further step uses it up, which is assumed to take a second. An H atom that splits off an arriving molecule on a metal is assumed not to return. The layer is one packing in a small periodic cell, on an ideal slab, and a missing molecule repeats in every cell. A real layer has a range of gaps, and boundaries and dirt, and can spread aside to make room. A co-reactant can also change it, as by hydrolysing a silane's remaining ligands. So these numbers don't say whether a real film grows. No barrier in a layer has been checked against a measurement. Forty cases on layers were searched again, from another seed and with twice the effort. In r²SCAN+rVV10, 76 bound states moved by 0.06 eV on average (5% of the binding), and three were lower by 0.2 to 0.9 eV. 126 reactions' tops moved by 0.15 eV (13% of their mean distance from the gas's level): 12 were lower by 0.2 to 1.3 eV, and 14 higher by 0.2 to 1.0. So the fastest rate at 250 °C moved over a hundredfold on 17 of 75 faces. Both searches share their potentials and their rules for sites, and can miss the same path. These are calculated steps on ideal slabs, and no forecast of whether or where a film grows, even where the methods agree. A rule that we built on such steps called 22 of 50 published cases of selective deposition rightly (44%), where always saying “no selectivity” gets 25."], "members": [{"member": "BuSH [butanethiol]", "note": "O–H* + GaMe₃ → O–GaMe₂* + CH₄.", "r²SCAN+rVV10": -0.11, "rev-vdW-DF2": 0.05, "optB88-vdW": -0.12, "HSE06-D3(BJ)": -0.04, "ωB97M-V": 0.03}, {"member": "SiMe₃(NMe₂) [(dimethylamino)trimethylsilane]", "note": "O–H* + GaMe₃ → O–GaMe₂* + CH₄.", "r²SCAN+rVV10": -0.77, "rev-vdW-DF2": -0.51, "optB88-vdW": -0.74, "HSE06-D3(BJ)": -0.77, "ωB97M-V": -0.6}, {"member": "aniline", "note": "O–H* + GaMe₃ → O–GaMe₂* + CH₄.", "r²SCAN+rVV10": -0.26, "rev-vdW-DF2": 0.03, "optB88-vdW": -0.2, "HSE06-D3(BJ)": -0.19, "ωB97M-V": -0.18}], "agreement": {"margin": 0.1, "all methods": {"on_each_member's_sign": {"agree": 1, "disagree": 0, "too_close_to_tell": 2}, "on_each_pair's_order": {"agree": 2, "disagree": 0, "too_close_to_tell": 1}}, "rev-vdW-DF2 against r²SCAN+rVV10": {"on_each_member's_sign": {"agree": 1, "disagree": 0, "too_close_to_tell": 2}, "on_each_pair's_order": {"agree": 2, "disagree": 0, "too_close_to_tell": 1}, "mean_difference": 0.237, "mean_absolute_difference_as_percent_of_the_mean_size": 62.3, "mean_absolute_difference_in_changes_between_members_as_percent_of_their_mean_size": 19.7}, "optB88-vdW against r²SCAN+rVV10": {"on_each_member's_sign": {"agree": 3, "disagree": 0}, "on_each_pair's_order": {"agree": 2, "disagree": 0, "too_close_to_tell": 1}, "mean_difference": 0.0267, "mean_absolute_difference_as_percent_of_the_mean_size": 8.8, "mean_absolute_difference_in_changes_between_members_as_percent_of_their_mean_size": 10.6}, "HSE06-D3(BJ) against r²SCAN+rVV10": {"on_each_member's_sign": {"agree": 2, "disagree": 0, "too_close_to_tell": 1}, "on_each_pair's_order": {"agree": 3, "disagree": 0}, "mean_difference": 0.0467, "mean_absolute_difference_as_percent_of_the_mean_size": 12.3, "mean_absolute_difference_in_changes_between_members_as_percent_of_their_mean_size": 10.6}, "ωB97M-V against r²SCAN+rVV10": {"on_each_member's_sign": {"agree": 2, "disagree": 0, "too_close_to_tell": 1}, "on_each_pair's_order": {"agree": 3, "disagree": 0}, "mean_difference": 0.13, "mean_absolute_difference_as_percent_of_the_mean_size": 34.2, "mean_absolute_difference_in_changes_between_members_as_percent_of_their_mean_size": 13.6}}}]}